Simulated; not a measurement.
{"formula": "CsRaSiO3(OH)", "space_group": "P2_1", "property": "orbital make-up of the electronic states", "method": {"name": "r²SCAN, with Löwdin's projections of the states", "program": "our DFT code", "known_error": "In our tests on 61 crystals, our DFT code and VASP agreed within 0.05 eV on a centre and 1 point on a share nine times in ten, but another choice of orbitals often changes a share by 10 to 60% of itself, and typically moves a centre by 0.1 eV, or by 0.3 for an early metal's d and 0.7 for a metal's p."}, "notes": ["Our DFT code projects the states on free atoms' orbitals, made orthogonal by Löwdin's method, and our own script averages over energy, so counts and shares are approximate.", "A shell's centre is the mean energy of the middle 80% of its filled states, over all its element's atoms, and its marks are the means around their 10% and 90% points. Its count includes its share of the bonds, so a formally empty shell has one too.", "What a shell has below the lowest energy that is counted, as in the 2s bands of N, O and F, is left out, so its count can be short.", "Energies are from the valence-band top, and states are counted down to −12 eV, or −17 for Cs 5p. A shell may have gaps between its marks, so its centre is a mean and needn't be a level. Weight in a distant band can pull a mark far out, and the centre too.", "The shares of the highest filled and the lowest empty state are means over any states that are degenerate with them. Those within 0.3 eV can differ, since a flatter band nearby can outweigh that state.", "The empty d shell of Ra is projected on for the shares, and not for the counts.", "The empty d shell of Cs isn't projected on, so the other atoms' shares take in part of that weight.", "The d shell of Ra is wide enough to take in part of the neighbours' states, so its weight in the filled states can be too high.", "These states are calculated without spin–orbit coupling, which would split Cs 5p.", "The remaining notes are on the crystal's structure and ground state.", "Nearly all the compounds of Ra from which the hull is built are copies of like elements' compounds, so a missing competing phase is likelier than usual.", "The gap in r²SCAN is typically 20 to 30% too narrow, by our tests."], "caution": "Some of these results are doubtful; see the notes after them.", "structure": {"cell": {"a": 6.084, "b": 8.356, "c": 6.13, "beta": 117.49}, "sites": [["Cs", "2a", 0.2136, 0, 0.3522], ["Ra", "2a", 0.5022, 0.728, 0.0111], ["H", "2a", 0.0494, 0.7082, 0.468], ["Si", "2a", 0.1241, 0.4695, 0.319], ["O", "2a", 0.1734, 0.9741, 0.8564], ["O", "2a", 0.1939, 0.6479, 0.4793], ["O", "2a", 0.2007, 0.3329, 0.5317], ["O", "2a", 0.2832, 0.4647, 0.1679]], "relaxed_in": "r²SCAN", "starting_structure": "a guess, made by putting other elements into another crystal's structure, with its cell estimated from like compounds, by learned potentials and a fit to DFT's volumes"}, "values": {"filled_shells": {"Cs 5p": {"electrons_per_atom": 5.9, "centre_eV": -6.8, "lower_mark_eV": -7.3, "upper_mark_eV": -5.8}, "H 1s": {"electrons_per_atom": 0.4, "centre_eV": -6.86, "lower_mark_eV": -7.7, "upper_mark_eV": -3.6}, "Si 3p": {"electrons_per_atom": 1.0, "centre_eV": -3.45, "lower_mark_eV": -7.1, "upper_mark_eV": -1.4}, "O 2p": {"electrons_per_atom": 5.3, "centre_eV": -1.99, "lower_mark_eV": -5.7, "upper_mark_eV": -0.3}}, "shares_within_0.3_eV_of_the_valence_band_top_percent": {"O 2p": 94, "Ra 6d": 2, "the rest": 3}, "shares_within_0.3_eV_of_the_conduction_band_bottom_percent": {"Ra 6d": 12, "O 2p": 3, "H 1s": 1, "the rest": 83}, "shares_of_the_highest_filled_state_percent": {"O 2p": 97, "the rest": 3}, "shares_of_the_lowest_empty_state_percent": {"Ra 6d": 10, "H 1s": 1, "O 2p": 1, "the rest": 87}}, "ground_state": {"method": "r²SCAN", "program": "our DFT code", "energy_above_hull_meV_per_atom": 47, "magnetic_order": "none"}, "notes_on_the_results": {"notes": ["The highest energy at which Cs 5p holds most of the states is −6.33 eV, and the next band begins 1.20 eV above that.", "The rest of the states lies in shells that aren't named, such as most elements' outer s, or in no orbital, as between the atoms. At the conduction-band bottom it is so large that the named shells are a poor description. Most metals' empty p shells aren't projected on, so their neighbours' counts and shares take in part of that weight.", "The remaining notes are on the crystal's structure and ground state.", "The crystal's relaxation moved far from the starting structure."]}, "run_times": {"this_property": ["Our DFT code, r²SCAN single point with density of states, 2 runs (16 atoms, 75 k-points, 770-point k-mesh for the density of states): 1.9 to 2.2 min each on 16 vCPUs (Intel Xeon).", "Of these, the runs added for the analysis of the shells (methods run: r²SCAN) used 35 vCPU-minutes.", "Of these, the runs added for the analysis of the band edges (methods run: r²SCAN) used 30 vCPU-minutes.", "A calculation may also rest on runs that weren't added for it."]}}